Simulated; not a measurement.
{"formula": "La5Au2Zn", "space_group": "I4/mcm", "property": "plasma frequency and Fermi velocity", "method": {"name": "r²SCAN", "program": "The DFT code and BoltzTraP2 26.3.1", "known_error": "In our tests on 28 metals, its plasma frequencies missed the measured ones by 13% in the median and were mostly too high, most of all in the magnets Fe and FeSn, at 1.7 and 2.6 times the measured."}, "notes": ["BoltzTraP2 interpolated the bands from 2041 irreducible k-points. The sums over the Fermi surface are at 300 K, without spin–orbit coupling. The plasma frequency is Drude's, unscreened. All electrons are taken to have one mean free path λ, which isn't calculated. Correlations that make electrons heavier are left out.", "These are the figures of the magnetic order that is given, and can change much with that order."], "caution": "The crystal's structure or ground state is in some doubt; see the notes after the results.", "structure": {"cell": {"a": 8.52, "c": 12.991}, "sites": [["La", "4c", 0, 0, 0], ["La", "16l", 0.1604, 0.6604, 0.1491], ["Au", "8h", 0.369, 0.869, 0], ["Zn", "4a", 0, 0, 0.25]], "relaxed_in": "r²SCAN", "starting_structure": "a guess, made by putting other elements into a known structure and scaling its cell"}, "values": {"plasma_frequency_eV": 2.15, "rms_fermi_velocity_1e5_m_per_s": 2.25, "resistivity_times_mean_free_path_1e-16_ohm_m2": 26.5, "lowest_plasma_frequency_eV": 2.15, "highest_plasma_frequency_eV": 2.16, "resistivity_times_mean_free_path_along_best_axis_1e-16_ohm_m2": 25.7, "resistivity_times_mean_free_path_along_worst_axis_1e-16_ohm_m2": 28.1, "spin_polarisation_of_current_percent": -14}, "ground_state": {"method": "r²SCAN", "program": "dft", "energy_above_hull_meV_per_atom": 44, "magnetic_order": "ferromagnetic", "kind_of_order_is_decided_in_this_method": false}, "notes_on_the_results": {"notes": ["The plasma frequency is 2.16 eV in the ab plane and 2.15 along c, with a root mean square of 2.15.", "The resistivity times λ is 25.7 × 10⁻¹⁶ Ω m² in the ab plane and 28.1 along c, with a harmonic mean of 26.5.", "The mean plasma frequency is 1.41 eV for the majority spin and 1.63 eV for the minority spin, which add in squares. In these sums the two spins have 0.61 and 0.43 states per eV and atom, with root-mean-square velocities of 1.92 and 2.64 × 10⁵ m/s. With one relaxation time, the current's spin polarisation is 14%, in favour of the minority spin.", "The remaining notes are on the crystal's structure and ground state.", "The crystal's relaxation moved far from the starting structure.", "The magnetic order is undecided, since a rougher run with opposed spins, which are slight within the atomic spheres, ended near or below parallel spins and wasn't followed up. DFT often gives a metal weak moments that the real one lacks, so this one's may not be real."]}, "run_times": {"this_property": ["r²SCAN single point with band energies, 15 runs (16 atoms, 200 k-points, spin-polarised): from 41 s (bands at 27 k-points) to 4.0 min (bands at 358 k-points) on 16 vCPUs, summing to 33 min.", "BoltzTraP2, band interpolation and Boltzmann transport, 6 runs (16 atoms): from 4 s (21 bands, 27 irreducible k-points) to 46 s (24 bands, 2,041 irreducible k-points) on 4 vCPUs (AMD EPYC), summing to 79 s.", "Together these used 8.9 vCPU-hours."]}}